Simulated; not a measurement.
{"material": "Hf0.5Zr0.5O2 with Si on 12.5% of the cation sites, as a (001) film at 0% biaxial strain", "wanted": "its permittivity, stiffness and piezoelectric constants", "method": "Plane-wave PAW r²SCAN+rVV10 relaxations, in a cell of 96 sites, from starts that the learned potential PET-MAD proposed.", "no_result": "No stress-free polar phase was found for this composition, so there was no plane from which to strain a film.", "run_times": ["one phase's search with PET-MAD, and its r²SCAN+rVV10 relaxations, 3 runs (96 atoms): 491 to 723 s each on 4 vCPUs (AMD EPYC).", "one phase's search with PET-MAD, and its r²SCAN+rVV10 relaxations, 3 runs (96 atoms): 288 to 661 s each on 8 vCPUs (AMD EPYC)."]}